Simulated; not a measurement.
{"property": "nucleation of a metal on a surface: a small cluster, flat against heaped", "metal": "Zn", "atoms": 6, "substrate": "monolayer h-BN", "series": ["Zn clusters on monolayer h-BN, by the number of atoms", "Clusters of 6 atoms on monolayer h-BN, by the metal", "Clusters of 6 Zn atoms, by the substrate"], "slab": "It's one free-standing layer. Its cell has 50 atoms.", "method": "Plane-wave PAW DFT, with a dipole correction, a 2×2 k-mesh and 0.03 eV of Gaussian smearing, from which the energies are extrapolated to none. r²SCAN+rVV10 (cutoff 510 eV) chose the structures. PBEsol (510 eV) and rev-vdW-DF2 (510 eV) relaxed those again wherever they give a value, with no wider search. Each of these has its own lattice constant. HSE06+D3(BJ) (510 eV) gives single points on r²SCAN+rVV10's structures. In the DFT code each final energy had a search for lower electronic states with collinear spins, which doesn't try every magnetic order. There is no spin–orbit, zero-point or thermal term, and no vibrations were calculated. The free atom is in each method's lowest state, which needn't be the real atom's.", "search": "The learned potentials PET-MAD-S v1.6.0 and PET-OMat-S v1.0.0 (with D3) and a third one relaxed 490 random, grown and altered starts, and any that split or came within 4.3 Å of its periodic image was dropped. r²SCAN+rVV10 at 450 eV on a 1×1 k-mesh shifted off Γ began to relax 20 of their low structures, and went on with 10, of which 4 had the full settings. A potential also chose some of the relaxations' steps, but every structure here ends on DFT's own forces (at most 0.06 eV/Å, or 0.08 in the other relaxed methods).", "definitions": "A cluster is heaped if an atom sits on top of others, or stands over 1.2 Å above one and clearly further from the slab, so an upright one counts. Any other is called flat, and can be tilted, puckered or even three-dimensional. Either may be a saddle. One under which a bond of the slab has parted counts apart, as reacted. Reactions, alloying and defects weren't searched for. But for their difference, the energies are of the lower of flat and heaped, and a positive binding is a gain.", "known_errors": "This method missed our own marks against measurements. In r²SCAN+rVV10, dimers' binding on metals had a median error of 47% (0.09 eV; always guessing the measured median gives 34%), too strong in 6 of 14, with the right sign in 10 of 11 changes over 0.1 eV. Lone atoms' binding, nearly all on metals, had a median error of 26% (0.53 eV; always guessing the measured median gives 15%), too strong in 21 of 26, with the right sign in 48 of 62 changes over 0.1 eV. Whether the flat cluster of six is the lower gave the observed wetting in 50 of 59 pairs, and wrongly said 'wets' in 9 and 'does not wet' in 0, while guessing that metals alone are wetted gets 50. No nitride, silica or passivated face was among these. A search of twice the effort from another seed, on 25 random pairs of this sort, ended over 0.1 eV lower for 8 of 129 structures and as much higher for 1 (by at most 1.2 eV, or 11% of that one's binding against free atoms). It found 6 forms that the first hadn't, and missed 3. With a denser mesh (and a metal one layer thicker) or a wider sheet, the binding per atom of 12 clusters of four against free atoms moved by at most 0.09 eV (2%). Heaped less flat moved by at most 0.11 eV (10% of its mean size), but for one case whose new search missed the lowest heap, by 2.0 eV.", "doubts": ["Some of these results are doubtful; see the notes after them."], "energies_eV": {"heaped less flat, for the whole cluster (positive if flat is lower)": {"r²SCAN+rVV10": -0.19, "PBEsol": -0.3, "rev-vdW-DF2": -0.16, "HSE06+D3(BJ)": -0.16}, "binding per atom, against lone adatoms": {"r²SCAN+rVV10": 0.34, "PBEsol": 0.37, "rev-vdW-DF2": 0.14, "HSE06+D3(BJ)": 0.14}, "binding of the last atom, against a lone adatom": {"r²SCAN+rVV10": 0.42, "PBEsol": 0.45, "rev-vdW-DF2": 0.15}, "energy per atom over the bulk metal": {"r²SCAN+rVV10": 1.21, "PBEsol": 1.16, "rev-vdW-DF2": 0.84}, "binding per atom, against free atoms": {"r²SCAN+rVV10": 0.48, "PBEsol": 0.43, "rev-vdW-DF2": 0.26, "HSE06+D3(BJ)": 0.37}, "binding against two clusters, of 4 and 2 atoms": {"r²SCAN+rVV10": 0.64, "PBEsol": 0.64, "rev-vdW-DF2": 0.26, "HSE06+D3(BJ)": 0.24}, "binding against two clusters, of 3 and 3 atoms": {"r²SCAN+rVV10": 0.99, "PBEsol": 1.08, "rev-vdW-DF2": 0.48}}, "agreement_on_the_sign": {"heaped less flat, for the whole cluster (positive if flat is lower)": "all 4 DFT methods agree", "binding per atom, against lone adatoms": "all 4 DFT methods agree"}, "structures_in_r²SCAN+rVV10": {"surface_cell_ang": [[12.5, 0.0], [6.25, 10.82]], "flat": {"shape": "planar", "raised_atoms": 0, "distances_between_neighbours_ang": [2.57, 2.57, 2.57, 2.57, 2.57, 2.57, 2.92, 2.92, 2.93], "each_atom's_nearest_in_the_slab_ang": ["B 3.22", "B 3.22", "B 3.23", "B 3.22", "B 3.21", "B 3.22"], "heights_over_the_clean_slab's_highest_atom_but_H_ang": [3.2, 3.2, 3.21, 3.21, 3.2, 3.21], "largest_move_of_a_slab_atom_but_H_ang": 0.02, "bader_charge_e": 0.09, "atoms'_Hirshfeld_moments_muB": [0.0, 0.0, 0.0, 0.0, 0.0, 0.0], "moment_of_the_cell_muB": 0.0, "highest_filled_and_lowest_empty_level_on_the_mesh_from_the_vacuum_eV": [-4.82, -3.0], "binding_within_the_cluster_lifted_off_and_frozen_eV": 1.73, "binding_of_that_frozen_cluster_to_the_slab_eV": 0.96, "distance_to_its_periodic_image_ang": 7.4, "atoms_from_its_middle_ang": ["Zn 0.00 -1.69 -0.01", "Zn 1.46 0.84 -0.01", "Zn 2.56 -1.48 0.00", "Zn 0.00 2.96 0.01", "Zn -1.46 0.84 0.00", "Zn -2.56 -1.48 0.01"], "nearest_slab_atoms_ang": ["B -1.27 0.73 -3.21", "B -0.02 -1.44 -3.21", "B 1.23 0.73 -3.21", "B -2.52 -1.44 -3.22", "B -0.02 2.90 -3.22", "B 2.48 -1.44 -3.22", "N 2.48 1.45 -3.23", "N -0.02 -2.88 -3.23", "N -2.52 1.45 -3.23", "N 1.23 3.61 -3.22", "N 3.73 -0.72 -3.23", "N -2.52 -2.88 -3.22", "N 2.48 -2.88 -3.22", "N -1.27 3.61 -3.22", "N -3.77 -0.72 -3.22", "N -1.27 -0.72 -3.21", "N -0.02 1.45 -3.21", "N 1.23 -0.72 -3.21"]}, "heaped": {"shape": "three-dimensional", "raised_atoms": 1, "distances_between_neighbours_ang": [2.53, 2.56, 2.57, 2.57, 2.59, 2.61, 2.61, 2.74, 2.75, 3.17], "each_atom's_nearest_in_the_slab_ang": ["B 3.51", "N 3.34", "B 5.58", "B 3.70", "B 3.25", "B 3.30"], "heights_over_the_clean_slab's_highest_atom_but_H_ang": [3.37, 3.23, 5.44, 3.58, 3.16, 3.24], "largest_move_of_a_slab_atom_but_H_ang": 0.07, "bader_charge_e": 0.08, "atoms'_Hirshfeld_moments_muB": [0.0, 0.0, 0.0, 0.0, 0.0, 0.0], "moment_of_the_cell_muB": 0.0, "highest_filled_and_lowest_empty_level_on_the_mesh_from_the_vacuum_eV": [-4.8, -3.03], "binding_within_the_cluster_lifted_off_and_frozen_eV": 2.17, "binding_of_that_frozen_cluster_to_the_slab_eV": 0.71, "distance_to_its_periodic_image_ang": 7.7, "atoms_from_its_middle_ang": ["Zn -1.00 -1.32 -0.30", "Zn 1.46 -2.03 -0.44", "Zn 0.45 -1.21 1.77", "Zn 1.06 0.48 -0.09", "Zn 0.04 2.85 -0.51", "Zn -2.00 1.23 -0.43"], "nearest_slab_atoms_ang": ["B -0.37 3.43 -3.68", "B -1.62 1.26 -3.71", "N -0.37 1.98 -3.70", "N 2.13 -2.35 -3.70", "N -2.87 1.98 -3.70", "B 0.88 -3.07 -3.71", "B 2.13 -0.90 -3.70", "B -0.37 -0.90 -3.74", "N 0.88 4.15 -3.67", "N -1.62 -0.18 -3.72", "N -0.37 -2.35 -3.74", "B 0.88 1.26 -3.70", "N 0.88 -0.18 -3.73"]}}, "states_in_HSE06+D3(BJ)": {"flat": {"moment_of_the_cell_muB": 0.0, "highest_filled_and_lowest_empty_level_on_the_mesh_from_the_vacuum_eV": [-4.76, -2.72]}, "heaped": {"moment_of_the_cell_muB": 0.0, "highest_filled_and_lowest_empty_level_on_the_mesh_from_the_vacuum_eV": [-4.75, -2.72]}, "clean slab": {"band_edges_from_the_vacuum_on_a_3x3_mesh_through_Gamma_eV": [-6.57, -0.9]}, "D3's_part_of_heaped_less_flat_which_can_jump_with_coordination_eV": 0.16}, "beyond_DFT": "RPA single points on r²SCAN+rVV10's structures put the heaped cluster -0.22 eV from the flat one. They take PBEsol's orbitals without spin, a cutoff of 570 eV, a screening cutoff of 300 eV and the same k-mesh, and their convergence in those wasn't tested.", "lone_adatom": {"binding_against_the_free_atom_eV": {"r²SCAN+rVV10": 0.14, "PBEsol": 0.05, "rev-vdW-DF2": 0.12, "HSE06+D3(BJ)": 0.23}, "in_r²SCAN+rVV10": {"each_atom's_nearest_in_the_slab_ang": ["B 3.54"], "heights_over_the_clean_slab's_highest_atom_but_H_ang": [3.23], "largest_move_of_a_slab_atom_but_H_ang": 0.03, "bader_charge_e": 0.02, "atoms'_Hirshfeld_moments_muB": [0.0], "moment_of_the_cell_muB": 0.0, "highest_filled_and_lowest_empty_level_on_the_mesh_from_the_vacuum_eV": [-6.09, -1.13]}}, "free_atom's_unpaired_electrons": {"r²SCAN+rVV10": 0.0, "PBEsol": 0.0, "rev-vdW-DF2": 0.0, "HSE06+D3(BJ)": 0.0}, "bulk_metal_cohesive_energy_eV": {"r²SCAN+rVV10": 1.69, "PBEsol": 1.58, "rev-vdW-DF2": 1.1}, "clean_slab_in_r²SCAN+rVV10": {"band_edges_from_the_vacuum_on_a_3x3_mesh_through_Gamma_eV": [-6.04, -0.84]}, "other_runs": "Those of the lone adatom, the clean slab and the other references are in this pair's record of two atoms, and each smaller cluster's in its own.", "notes_on_the_results": {"doubts": ["With 5 and 6 Zn a learned potential gave a lower structure that came too near its periodic image, such as an endless chain, so a larger cell may hold a lower and longer shape."]}, "run_times": ["relaxations with a learned potential, and not DFT, 5 runs (56 atoms): 1 to 14 s each on one shared H100.", "search for a cluster's structures on the learned potential PET-MAD-S v1.6.0 (56 atoms): 230 s on 8 vCPUs (Intel Xeon).", "search for a cluster's structures on the learned potential PET-OMat-S v1.0.0 (56 atoms): 447 s on 8 vCPUs (AMD EPYC).", "r²SCAN+rVV10 points of a first look at a cluster, in the DFT code, 6 runs (56 atoms): 51 to 456 s each on 8 vCPUs (AMD EPYC, AMD EPYC 9755, Intel Xeon).", "r²SCAN+rVV10 points of a first look at a cluster (first steps chosen on PET-MAD-S v1.6.0, corrected to them), in the DFT code, 5 runs (56 atoms): 52 to 115 s each on 8 vCPUs (AMD EPYC, AMD EPYC 9755, Intel Xeon).", "r²SCAN+rVV10 points of a first look at a cluster (first steps chosen on PET-OMat-S v1.0.0, corrected to them), in the DFT code, 9 runs (56 atoms): 47 to 106 s each on 8 vCPUs (AMD EPYC, AMD EPYC 9755, Intel Xeon).", "r²SCAN+rVV10 points that relax a cluster, in the DFT code, 5 runs (56 atoms): 41 to 183 s each on 8 vCPUs (AMD EPYC, Intel Xeon).", "r²SCAN+rVV10 points that relax a cluster (first steps chosen on PET-OMat-S v1.0.0, corrected to them), in the DFT code, 5 runs (56 atoms): 68 to 134 s each on 8 vCPUs (AMD EPYC, Intel Xeon).", "r²SCAN+rVV10 points that relax a cluster, with the search for lower states, in the DFT code, 3 runs (56 atoms): 115 to 299 s each on 16 vCPUs (AMD EPYC, Intel Xeon).", "r²SCAN+rVV10 points that relax a cluster, with the search for lower states (first steps chosen on PET-OMat-S v1.0.0, corrected to them), in the DFT code (56 atoms): 180 s on 16 vCPUs (AMD EPYC).", "PBEsol points that relax a cluster, with the search for lower states, in the DFT code (56 atoms): 47 s on 16 vCPUs (AMD EPYC).", "rev-vdW-DF2 points that relax a cluster, with the search for lower states, in the DFT code (56 atoms): 119 s on 16 vCPUs (Intel Xeon).", "HSE06+D3(BJ) single point of a cluster on its slab, with the search for lower states, in the DFT code, 2 runs (56 atoms): 217 to 219 s each on 32 vCPUs (AMD EPYC).", "r²SCAN+rVV10 single points of a cluster lifted off its slab, with the search for lower states, in the DFT code, 2 runs (6 atoms): 42 to 152 s each on 8 vCPUs (AMD EPYC, Intel Xeon).", "PBEsol points that relax a cluster, with the search for lower states (first steps chosen on PET-OMat-S v1.0.0, corrected to them), in the DFT code (56 atoms): 147 s on 16 vCPUs (Intel Xeon).", "rev-vdW-DF2 points that relax a cluster, with the search for lower states (first steps chosen on PET-OMat-S v1.0.0, corrected to them), in the DFT code (56 atoms): 161 s on 16 vCPUs (AMD EPYC).", "RPA single points on PBEsol's orbitals in the DFT code (56 atoms): 570 s on one H100."]}